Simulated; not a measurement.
{"formula": "V3SiS6", "space_group": "P6_3/mcm", "property": "a calculation that gave no result", "of": {"calculation": "magnetocrystalline anisotropy", "settings": {"functional": "r2SCAN", "self-consistent": false}}, "method": {"name": "magnetocrystalline anisotropy, for the crystal as relaxed in r²SCAN", "program": "dft"}, "notes": ["The remaining notes are on the crystal's structure and ground state.", "A non-collinear magnetic order, of which none was calculated, may be lower.", "r²SCAN can choose the wrong magnetic order, or give one to a crystal that really has none."], "caution": "The crystal's structure or ground state is in some doubt; see the notes after the results.", "structure": {"cell": {"a": 5.651, "c": 11.859}, "sites": [["Si", "2b", 0, 0, 0], ["V", "2a", 0, 0, 0.25], ["V", "4c", "1/3", "2/3", 0.25], ["S", "12k", 0.3248, 0, 0.1247]], "relaxed_in": "r²SCAN", "starting_structure": "a guess, made by putting other elements into a known structure and scaling its cell"}, "ground_state": {"method": "r²SCAN", "program": "dft", "energy_above_hull_meV_per_atom": 228, "magnetic_order": "antiferromagnetic"}, "notes_on_the_results": {"notes": ["The anisotropy is not settled, since the spins' response to spin–orbit coupling comes out unstable. An unstable response may be the method's fault, or the calculated collinear order may be no minimum.", "The remaining notes are on the crystal's structure and ground state.", "Calculated moments can open a gap as narrow as this crystal's in one that is really a metal, as r²SCAN's do in TaSe₂, though a real gap may also be wider."]}, "run_times": {"this_calculation": ["r²SCAN single point with force-theorem magnetic anisotropy, stopped by an error, 3 runs (20 atoms, 75 k-points, spin-polarised): 66 s to 2.4 min each on 16 vCPUs (Intel Xeon), summing to 5.0 min."]}}